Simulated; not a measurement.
{"title": "Ordered monolayers of R–NH₂ (R = butyl) on bare Ru(0001)", "method": "Plane-wave PAW DFT in VASP 6.6.1, at 0 K with no vibrations. rev-vdW-DF2 relaxed the structures, and r²SCAN+rVV10, optB88-vdW and BEEF-vdW are single points on those. The three vdW-DFs use VASP's recommended PAW datasets at 500 eV, and r²SCAN+rVV10 harder ones at 600 eV. The single points have real-space projectors, a dipole correction and on a metal a finer mesh of k-points than the relaxations. Smearing is Gaussian, of 0.15 eV on a metal and otherwise 0.03, and energies are extrapolated to none. At each density, rigid molecules with extended chains were packed from random starts, the learned potential PET-MAD-S with D3 relaxed and varied the best of those, and DFT relaxed the lowest few. The free molecule is the lowest of up to four conformers, with its chain extended.", "known_errors": "This kind of calculation missed our marks against measured monolayers, each of which was compared at its measured density, or else at the one with the lowest energy per molecule. For 33 layers the change of work function was off by 0.5 to 0.6 eV (69 to 87%, by the functional), mostly too negative, which is about as poor as guessing one value. Only 8 of those were measured from a clean face, and there rev-vdW-DF2 was off by 0.4 eV (56%). The tilts of 22 were off by 23° (109%), mostly too large. The thicknesses of 13 were off by 18%, and the densities of 18 by 19%, both mostly too small. The energies are unchecked. A second, harder search of 55 random layers found a packing over 0.1 eV lower for 3 of them, by up to 0.3 eV (16%). It moved their changes of work function, which depend strongly on the packing, by about 0.14 eV (12%) on average, and by up to 1.6 eV. Finer k-points moved 16 layers' energies by at most 0.02 eV (0.3% on average). The layer is a perfect crystal with at most three molecules in its cell, on a flat face. So small a cell can space the heads unevenly, which overstates a layer's crowding. A real layer has disordered chains, domains and pinholes, and may rebuild the face, as thiolates do on Cu, Ag and Au by binding adatoms. The search started from the stated form of the head, with acidic protons free to move, so another form may be lower. No barrier to forming the layer, or to its falling apart, was calculated. The energies leave out the entropy that a gas loses on binding, and any solvent, so they don't by themselves say which density forms. ", "face": {"name": "bare Ru(0001)", "made": "The slab was cut from the bulk crystal, with 4 atomic layers. The lowest 2 are held at the bulk's places. It keeps the lattice constants of r²SCAN+rVV10, and was relaxed again in each layer's own cell."}, "molecule": {"formula": "C₄H₁₁N", "smiles": "NCCCC", "R": "butyl"}, "equation": "R–NH₂ → RNH₂*", "notation": "* marks what is on the face, and a negative energy is downhill from the clean face and the gas. A tilt is from the face's normal, and the thickness runs from the clean face's highest atom to each molecule's highest, both other than H, and is averaged over the cell's molecules. The change of work function is that of the vacuum level over the face, against that under the slab.", "layers": [{"molecules_per_nm²": 5.29, "area_per_molecule_Å²": 18.9, "molecules_in_the_cell": 1, "k_points": "10×10", "energy_of_the_equation_per_molecule_eV": {"rev-vdW-DF2": -1.28, "r²SCAN+rVV10": -1.35, "optB88-vdW": -1.39, "BEEF-vdW": -0.85}, "energy_per_area_in_rev-vdW-DF2_eV_per_nm²": -6.8, "change_of_work_function_eV": {"rev-vdW-DF2": -3.18, "r²SCAN+rVV10": -3.25, "optB88-vdW": -3.16, "BEEF-vdW": -3.09}, "work_function_of_the_clean_slab_eV": {"rev-vdW-DF2": 5.33, "r²SCAN+rVV10": 5.16, "optB88-vdW": 5.32, "BEEF-vdW": 5.23}, "tilt_of_each_tail_degrees": [6], "thickness_Å": 7.2, "gauche_bonds_within_the_cell's_tails": 0, "each_molecule's_bonds_to_the_face_Å": ["N–Ru 2.22"], "packings_relaxed_with_the_potential": 53, "DFT's_other_packings_above_it_eV_per_molecule": [0.01, 0.02]}, {"molecules_per_nm²": 4.54, "area_per_molecule_Å²": 22.0, "molecules_in_the_cell": 2, "k_points": "5×9", "energy_of_the_equation_per_molecule_eV": {"rev-vdW-DF2": -1.3, "r²SCAN+rVV10": -1.38, "optB88-vdW": -1.39, "BEEF-vdW": -0.89}, "energy_per_area_in_rev-vdW-DF2_eV_per_nm²": -5.9, "change_of_work_function_eV": {"rev-vdW-DF2": -2.93, "r²SCAN+rVV10": -3.01, "optB88-vdW": -2.92, "BEEF-vdW": -2.82}, "work_function_of_the_clean_slab_eV": {"rev-vdW-DF2": 5.33, "r²SCAN+rVV10": 5.16, "optB88-vdW": 5.32, "BEEF-vdW": 5.23}, "tilt_of_each_tail_degrees": [14, 16], "thickness_Å": 7.0, "gauche_bonds_within_the_cell's_tails": 0, "each_molecule's_bonds_to_the_face_Å": ["N–Ru 2.23", "N–Ru 2.22"], "packings_relaxed_with_the_potential": 80, "DFT's_other_packings_above_it_eV_per_molecule": [0.01, 0.12]}, {"molecules_per_nm²": 3.97, "area_per_molecule_Å²": 25.2, "molecules_in_the_cell": 1, "k_points": "8×9", "energy_of_the_equation_per_molecule_eV": {"rev-vdW-DF2": -1.35, "r²SCAN+rVV10": -1.48, "optB88-vdW": -1.47, "BEEF-vdW": -0.84}, "energy_per_area_in_rev-vdW-DF2_eV_per_nm²": -5.4, "change_of_work_function_eV": {"rev-vdW-DF2": -2.71, "r²SCAN+rVV10": -2.76, "optB88-vdW": -2.68, "BEEF-vdW": -2.61}, "work_function_of_the_clean_slab_eV": {"rev-vdW-DF2": 5.36, "r²SCAN+rVV10": 5.17, "optB88-vdW": 5.32, "BEEF-vdW": 5.23}, "tilt_of_each_tail_degrees": [58], "thickness_Å": 5.2, "gauche_bonds_within_the_cell's_tails": 0, "each_molecule's_bonds_to_the_face_Å": ["N–Ru 2.24"], "packings_relaxed_with_the_potential": 61, "DFT's_other_packings_above_it_eV_per_molecule": [0.02, 0.05]}], "between_the_densities": {"molecules_per_nm²_with_the_lowest_energy_per_molecule": {"rev-vdW-DF2": 3.97, "r²SCAN+rVV10": 3.97, "optB88-vdW": 3.97, "BEEF-vdW": 4.54}, "one_density_is_within_0.05_eV_of_the_lowest_in_every_method": false, "energy_of_each_added_molecule_eV": {"from 3.97 to 4.54 per nm²": {"rev-vdW-DF2": -0.9, "r²SCAN+rVV10": -0.7, "optB88-vdW": -0.9, "BEEF-vdW": -1.3}, "from 4.54 to 5.29 per nm²": {"rev-vdW-DF2": -1.2, "r²SCAN+rVV10": -1.2, "optB88-vdW": -1.4, "BEEF-vdW": -0.6}}, "note": "An added molecule's energy is a small difference between two layers, which magnifies their errors several times."}, "structure_of_one_layer": {"molecules_per_nm²": 4.54, "cell_Å": [[-9.44, 2.336, 0.0], [0.0, -4.671, 0.0], [0.0, 0.0, 30.0]], "atoms_Å": ["Ru -6.74 -0.78 1.00 held", "Ru -5.39 -1.56 3.13 held", "Ru -6.74 -0.78 5.25", "Ru -5.41 -1.56 7.33", "Ru -8.09 1.56 1.00 held", "Ru -6.74 0.78 3.13 held", "Ru -8.09 1.56 5.27", "Ru -6.74 0.77 7.32", "Ru -4.05 -0.78 1.00 held", "Ru -2.70 -1.56 3.13 held", "Ru -4.04 -0.79 5.26", "Ru -2.69 -1.57 7.32", "Ru -5.39 -3.11 1.00 held", "Ru -4.05 0.78 3.13 held", "Ru -5.39 -3.11 5.27", "Ru -4.05 0.77 7.41", "Ru -1.35 -0.78 1.00 held", "Ru 0.00 -1.56 3.13 held", "Ru -1.35 -0.78 5.27", "Ru -0.00 -1.56 7.41", "Ru -2.70 -3.11 1.00 held", "Ru -1.35 -3.89 3.13 held", "Ru -2.69 -3.11 5.27", "Ru -1.34 -3.89 7.32", "Ru 0.00 -3.11 1.00 held", "Ru -8.09 -1.56 3.13 held", "Ru 0.00 -3.12 5.26", "Ru -8.07 -1.56 7.33", "N -9.24 0.76 9.62", "C -10.33 1.22 10.51", "C -10.04 1.04 12.00", "C -11.21 1.50 12.87", "C -10.98 1.25 14.36", "H -8.99 -0.22 9.81", "H -8.39 1.33 9.76", "H -11.24 0.67 10.21", "H -10.52 2.28 10.26", "H -9.83 -0.03 12.20", "H -9.13 1.59 12.27", "H -12.13 1.00 12.54", "H -11.38 2.58 12.70", "H -10.86 0.17 14.56", "H -10.08 1.76 14.72", "H -11.83 1.60 14.97", "N -4.01 0.69 9.63", "C -5.14 1.14 10.45", "C -4.92 0.96 11.95", "C -6.13 1.42 12.78", "C -5.90 1.28 14.28", "H -3.81 -0.31 9.78", "H -3.15 1.21 9.85", "H -6.03 0.57 10.11", "H -5.34 2.20 10.19", "H -4.71 -0.10 12.17", "H -4.02 1.53 12.27", "H -7.01 0.83 12.47", "H -6.36 2.47 12.53", "H -5.69 0.23 14.55", "H -5.04 1.89 14.62", "H -6.78 1.60 14.86"]}, "run_times": ["rev-vdW-DF2 relaxation of a molecule in VASP, with the learned potential PET-MAD-S choosing the steps, 2 runs (16 atoms): 189 to 276 s each on 32 vCPUs (AMD EPYC).", "single points of a molecule in VASP, in rev-vdW-DF2, optB88-vdW, BEEF-vdW (16 atoms): 224 s on 32 vCPUs (AMD EPYC).", "single points of a molecule in VASP, in r²SCAN+rVV10 (16 atoms): 197 s on 32 vCPUs (Intel Xeon).", "search over packings with the learned potential PET-MAD-S and D3, 2 runs (28 to 32 atoms): 141 to 160 s each on 16 vCPUs (AMD EPYC).", "rev-vdW-DF2 relaxation in VASP, with the learned potential PET-MAD-S choosing the steps, 15 runs (12 to 32 atoms): 638 to 2,504 s each on 16 vCPUs (AMD EPYC, Intel Xeon).", "single points in VASP, in rev-vdW-DF2, optB88-vdW, BEEF-vdW, 8 runs (12 to 32 atoms): 1,552 to 5,524 s each on 16 vCPUs (AMD EPYC, Intel Xeon).", "single points in VASP, in r²SCAN+rVV10, 6 runs (12 to 60 atoms): 1,444 to 6,238 s each on 32 vCPUs (AMD EPYC, Intel Xeon).", "single points in VASP, in rev-vdW-DF2, with spin, 2 runs (28 to 32 atoms): 533 to 731 s each on 16 vCPUs (AMD EPYC).", "search over packings with the learned potential PET-MAD-S and D3 (60 atoms): 202 s on 32 vCPUs (Intel Xeon).", "rev-vdW-DF2 relaxation in VASP, with the learned potential PET-MAD-S choosing the steps, 3 runs (60 atoms): 2,117 to 2,857 s each on 32 vCPUs (AMD EPYC).", "single points in VASP, in rev-vdW-DF2, optB88-vdW, BEEF-vdW, 2 runs (60 atoms): 3,186 to 3,612 s each on 32 vCPUs (AMD EPYC).", "single points in VASP, in rev-vdW-DF2, with spin (60 atoms): 1,114 s on 32 vCPUs (AMD EPYC)."]}